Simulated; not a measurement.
{"formula": "FrMnAs", "space_group": "P4/nmm", "property": "effective masses", "method": {"name": "r²SCAN+rVV10 without spin–orbit coupling or phonons, as the bare bands' conductivity masses, averaged over each edge's carriers at 300 K", "program": "The DFT code and BoltzTraP2 26.3.1", "known_error": "We have no test on magnets, whose masses depend strongly on the functional."}, "notes": ["A carrier's mass is the harmonic mean over directions.", "The distance to the next band is the least at one k-point, among the states within 0.1 eV of the edge.", "Spin–orbit coupling on its heavy atoms can change the masses markedly.", "Spin–orbit coupling splits a degenerate valence top, and can make the holes' density-of-states mass lighter.", "The moments are held in their order, which a real crystal may have lost at 300 K. Another order, even of nearly the same energy, can halve or double a heavy mass.", "Values are capped at 50 mₑ. A heavier mass is only rough, and the interpolation's noise can make it far too light.", "The remaining notes are on the crystal's structure and ground state.", "Nearly all the compounds of Fr from which the hull is built are copies of like elements' compounds, so a missing competing phase is likelier than usual.", "Without a U, the gap in r²SCAN+rVV10 of a compound with moments on an open d shell can be several times too narrow.", "r²SCAN+rVV10 can choose the wrong magnetic order, or give one to a crystal that really has none."], "structure": {"origin_choice": 2, "cell": {"a": 4.384, "c": 9.297}, "sites": [["Fr", "2c", 0.25, 0.25, 0.3459], ["Mn", "2a", 0.75, 0.25, 0], ["As", "2c", 0.25, 0.25, 0.8506]], "relaxed_in": "r²SCAN+rVV10", "starting_structure": "a guess, made by putting other elements into another crystal's structure, with its cell estimated from like compounds, by learned potentials and a fit to DFT's volumes"}, "values": {"electron_mass_mₑ": 0.19, "electron_masses_by_direction_mₑ": {"in the ab plane": 0.17, "along c": 0.26}, "electron_density_of_states_mass_mₑ": 0.18, "effective_density_of_conduction_states_at_300_K_per_cm3": 2e+18, "distance_to_the_next_conduction_band_of_its_spin_eV": 0.18, "hole_mass_mₑ": 0.91, "hole_masses_by_direction_mₑ": {"in the ab plane": 0.61, "along c": "over 50"}, "hole_density_of_states_mass_mₑ": 2.8, "effective_density_of_valence_states_at_300_K_per_cm3": 1.2e+20, "distance_to_the_next_valence_band_of_its_spin_eV": 0.0}, "ground_state": {"method": "r²SCAN+rVV10", "program": "dft", "energy_above_hull_meV_per_atom": 0, "magnetic_order": "antiferromagnetic"}, "notes_on_the_results": {"notes": ["Holes: 0.61 mₑ in the ab plane and 50 along c, with a harmonic mean of 0.91. Their density-of-states mass, with all bands and valleys, is 2.78 mₑ. Two bands of one spin meet at the edge, to within 5 meV.", "The magnetic cell is twice as large as the crystal's primitive cell. That folds the bands, so the next band can be the same one, brought from another wavevector."]}, "run_times": {"this_property": ["r²SCAN+rVV10 single point with band energies, 6 runs (12 atoms, 100 k-points, spin-polarised): from 32 s (bands at 30 k-points) to 3.5 min (bands at 320 k-points) on 16 vCPUs, summing to 10 min.", "r²SCAN+rVV10 single point with band energies (12 atoms, 100 k-points, bands at 1 k-point, spin-polarised): 1.9 min on 4 vCPUs (Intel Xeon).", "BoltzTraP2, band interpolation and Boltzmann transport (12 atoms, 14 bands, 498 irreducible k-points): 12 s on 4 vCPUs (AMD EPYC).", "Together these used 2.8 vCPU-hours."]}}